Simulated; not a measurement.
{"film": "amorphous In–Ga–Zn oxide (In:Ga:Zn = 3:1:1)", "defect": "an oxygen vacancy", "series": "Oxygen vacancies in amorphous In–Ga–Zn oxide (In:Ga:Zn = 3:1:1), from site to site", "method": "Plane-wave PAW DFT in our DFT code, at the one k-point (¼, ¼, ¼) and at the film's own fixed lattice. r²SCAN found the structures, with the middle of a smooth cutoff at 330 eV in the searches and then at 540 eV. HSE06, DD-PBE0 and HISS are single points at those structures, at 510 eV. DD-PBE0 has 1/ε∞ = 0.26 of exact exchange, by the film's calculated ε∞, and HISS is a double range-separated hybrid. An even number of electrons was relaxed without spin, and then tested for a lower magnetic state in r²SCAN, but in the hybrids only at saddles with a narrow gap. \"HSE06, relaxed\" is no single point, but has each structure converged again in HSE06. At each charge DFT relaxed starting structures about the site, and for a full shell that stayed there a learned potential proposed more. The lowest form at the site was taken, which needn't be the lowest in the cell. Where hops were searched, it then settled, step by step, into any lower minimum that it reaches with its electrons kept, either over less than 0.2 eV or, if that minimum is no hop away, by a way no higher than its lowest hop. Values are for the settled form unless they say otherwise. A vacancy lies at that O site of the perfect film which is left over when all O are matched to those by the least movement, so it can move while trapped electrons stay on some of the same metals. An ionised one often settles at another site, and its main level then includes that move. Annealing, which wasn't done, would let an ionised one find lower sites and the glass close up further about it, and so raise its levels. A hop moves an O or H by over 1.5 Å to another site, or changes what an H is bonded to. It keeps any trapped electrons at every minimum and saddle on its way, and in r²SCAN has a barrier back of at least 0.15 eV. Its barrier is r²SCAN's highest saddle over the start, with no zero-point energy or correction for images. Where it has several, those within 0.1 eV of that one were tested too, and some lower ones, as where its prefactor is large. Its rate adds the waiting time over any of them that lengthens the wait by a quarter or more in some method. An untested one may still be the slowest. A rate is along that one way, and counts no time in any minimum but the start. A hop's end may fall further. A single hop may be undone, so these aren't the activation energies of diffusion. Climbing-image nudged elastic bands (NEBs) ran towards the likeliest neighbouring minima. A saddle was sought at each hump, and any that converged was relaxed down both sides, until saddles, or NEBs with no hump, joined the two ends, or a few rounds had run. The lowest hops found are given, with each sort of end in turn. Rates are from harmonic transition-state theory with quantum modes and no thermal expansion, times Skodje and Truhlar's tunnelling factor for a parabolic barrier. A prefactor is one saddle's rate divided by exp(−barrier/kT), so it includes the zero-point energy, which the barrier leaves out. Every method's rate has r²SCAN's prefactor, in which any other mode within 15 cm⁻¹ of zero counts as 15. The modes are the whole cell's, at the lower cutoff. Structures and charges are r²SCAN's. In, Ga and Zn count as bonded to O within 2.65, 2.35 and 2.5 Å, and to H within 2.45, 2.2 and 2.25. A bond to O is broken or made if it passes that by 0.15 Å on both sides. Coordinates are in Å from the O, the vacant site, the H or the middle of two H.", "film's_making": "The film is modelled by 8 cubic, periodic and stoichiometric cells of 168 atoms, with no surface and no hydrogen of their own. A learned potential cooled each from a melt, at 10 K/ps from 1,900 to 700 K, at no pressure. r²SCAN relaxed the cells to zero pressure, though a cube keeps a shear stress of about 1 GPa, and aged them: it put a vacancy (neutral, and +2) or a proton at each O, or a hydride beside each metal atom, relaxed, undid that and relaxed again, and kept any form that was over 0.04 eV lower with no O–O or metal–metal bond. A wider search can still find lower ones. A sputtered or ALD film isn't made so, and its structure may differ.", "known_errors": "At 34 sites r²SCAN's search was repeated with twice the effort and another seed. Of their 50 lowest barriers, 37 stayed within 0.05 eV. The rest moved by a median of 24%, and three several-fold, mostly as the defect began in another form. At the full cutoff and with opposite finite differences, 12 hops' r²SCAN prefactors moved by 0.08 of a decade (root mean square; 20%), but the harmonic approximation itself wasn't tested. Converged again in cells eight times as large, in r²SCAN at the lower cutoff, 61 barriers moved by 0.10 eV (root mean square; 12% of their mean), and most where the defect rearranges the film widely. Nine more had saddles whose filled level lay over r²SCAN's conduction edge or within 0.3 eV of it, and at least four of those ionised. Even with their electrons kept at the defect, the nine fell by 25% on average (17% in HSE06 at those structures), and two by over 75%. At the same structures, 31 r²SCAN barriers differed in VASP by 0.05 eV (root mean square; 6%). Against the RPA at the same structures, 36 barriers of defects with H were on average 12% lower in r²SCAN, and 7 to 8% in HSE06 and DD-PBE0, while HISS's scattered by 12%. For 24 of bare vacancies, the root mean square difference was 5% in HSE06 and DD-PBE0, 10% in r²SCAN and 14% in HISS. ", "lab_check": "We found no measured barrier or rate that is known to be this defect's, so these values are unchecked. Models of films' anneals and transistors' drift that were built on like calculations have missed their tests against measurements.", "cell": {"atoms": "In42 Ga14 Zn14 O98", "side_Å": 13.01, "film's_density_g/cm³": 6.27}, "site": "cell 1, site 95 (In2Zn), an O that was chosen at random, apart from its cell's others", "charges": [{"charge": "+2", "start": {"vacant_O_site_in_the_perfect_film,_which_isn't_the_chosen_one": {"its_metals_(and_how_many_O_each_has)": "Zn at 1.97 Å (4 O), Ga at 2.05 Å (5 O), In at 2.16 Å (6 O), In at 2.27 Å (7 O)", "Bader_charge_e": -1.32, "electron's_potential_energy_over_the_mean_at_O_eV": 0.4}}, "search": "12 relaxations at neighbouring places, 13 NEBs and 7 saddles", "hops": [{"hop": "the vacancy moves", "saddles_on_the_way": 1, "film's_change": {"furthest_move": "O by 1.60 Å", "move_over_0.5_Å": "3 O and 1 Zn", "bonds_broken": "2 In–O and 1 Zn–O", "bonds_made": "1 Zn–O"}, "saddle": {"its_unstable_mode_moves_most": "O", "moving_O's_metals": "In at 1.98 Å (6 O), In at 2.00 Å (5 O)", "atoms_within_3.5_Å_of_the_moving_O_xyz": "O 0.00 0.00 0.00; In -0.91 1.53 0.88; In 1.26 -1.54 0.14; Zn -1.41 -1.68 -1.59; O -0.63 2.11 -1.65; In 2.46 1.27 0.54; O 0.73 -2.19 -1.70; O -2.43 0.07 1.72; O 2.88 -0.31 -0.78; O 0.95 2.79 0.80; O -0.23 -2.89 1.20; O 2.18 0.34 2.39; Ga -0.37 1.03 -3.09; O -1.47 -0.42 -3.10", "imaginary_wavenumber_cm⁻¹": 146}, "end": {"metals_about_the_emptied_site": "In3"}, "end_over_the_start_eV": {"r²SCAN": 0.34, "HSE06": 0.42, "DD-PBE0": 0.43, "HISS": 0.58, "HSE06, relaxed": 0.41}, "barrier_eV": {"r²SCAN": 0.6, "HSE06": 0.66, "DD-PBE0": 0.67, "HISS": 0.8, "HSE06, relaxed": 0.66}, "barrier's_range_across_methods": {"eV": 0.21, "percent_of_their_mean": 31}, "zero-point_change_eV": -0.04, "rates": {"100 °C": {"prefactor_THz": 71.0, "log10_of_the_rate_per_second": {"r²SCAN": 5.8, "HSE06": 4.9, "DD-PBE0": 4.7, "HISS": 3.0, "HSE06, relaxed": 5.0}, "range_in_decades": 2.8}, "250 °C": {"prefactor_THz": 62.0, "log10_of_the_rate_per_second": {"r²SCAN": 8.0, "HSE06": 7.4, "DD-PBE0": 7.3, "HISS": 6.0, "HSE06, relaxed": 7.5}, "range_in_decades": 2.0}, "400 °C": {"prefactor_THz": 59.0, "log10_of_the_rate_per_second": {"r²SCAN": 9.3, "HSE06": 8.8, "DD-PBE0": 8.7, "HISS": 7.7, "HSE06, relaxed": 8.9}, "range_in_decades": 1.6}}}, {"hop": "the vacancy moves", "saddles_on_the_way": 1, "film's_change": {"furthest_move": "O by 2.62 Å", "move_over_0.5_Å": "4 O and 1 Zn", "bonds_broken": "5 In–O, 1 Ga–O and 2 Zn–O", "bonds_made": "3 In–O and 2 Zn–O"}, "saddle": {"its_unstable_mode_moves_most": "O", "moving_O's_metals": "Zn at 1.91 Å (4 O), In at 2.04 Å (5 O), Ga at 2.28 Å (6 O), In at 2.55 Å (6 O)", "atoms_within_3.5_Å_of_the_moving_O_xyz": "O 0.00 0.00 0.00; Zn -1.05 1.51 -0.52; In 1.44 -1.19 -0.82; Ga -0.64 -1.33 1.74; In 1.55 1.57 1.27; O 0.44 0.13 2.56; O 0.74 -2.42 0.97; O 0.26 2.82 0.21; O 0.85 -0.06 -2.80; O -1.88 -2.43 0.41; O -2.09 -0.29 2.28; In -2.64 -1.51 -1.42; Zn 1.86 1.49 -2.50; Ga -0.41 -3.43 -0.36", "imaginary_wavenumber_cm⁻¹": 117}, "end": {"metals_about_the_emptied_site": "In2GaZn"}, "end_over_the_start_eV": {"r²SCAN": 1.54, "HSE06": 1.45, "DD-PBE0": 1.45, "HISS": 1.4, "HSE06, relaxed": 1.44}, "barrier_eV": {"r²SCAN": 2.26, "HSE06": 2.39, "DD-PBE0": 2.4, "HISS": 2.57, "HSE06, relaxed": 2.39}, "barrier's_range_across_methods": {"eV": 0.32, "percent_of_their_mean": 13}, "zero-point_change_eV": -0.03, "rates": {"100 °C": {"prefactor_THz": 180.0, "log10_of_the_rate_per_second": {"r²SCAN": -16.2, "HSE06": -18.0, "DD-PBE0": -18.2, "HISS": -20.5, "HSE06, relaxed": -18.0}, "range_in_decades": 4.3}, "250 °C": {"prefactor_THz": 180.0, "log10_of_the_rate_per_second": {"r²SCAN": -7.5, "HSE06": -8.7, "DD-PBE0": -8.9, "HISS": -10.5, "HSE06, relaxed": -8.8}, "range_in_decades": 3.1}, "400 °C": {"prefactor_THz": 180.0, "log10_of_the_rate_per_second": {"r²SCAN": -2.6, "HSE06": -3.6, "DD-PBE0": -3.7, "HISS": -5.0, "HSE06, relaxed": -3.6}, "range_in_decades": 2.4}}}]}, {"charge": "0", "start": {"vacant_O_site_in_the_perfect_film": {"its_metals_(and_how_many_O_each_has)": "Zn at 1.91 Å (4 O), In at 2.02 Å (6 O), In at 2.03 Å (6 O)", "Bader_charge_e": -1.26, "electron's_potential_energy_over_the_mean_at_O_eV": 0.26}, "trapped_electrons": {"of_the_highest_filled_level": "In with 4 O has 18% (and gains 0.61 e), In with 5 O has 10% (and gains 0.31 e)", "closest_of_those_metals": "In–In at 2.97 Å, against 3.44 in the perfect film"}}, "search": "14 relaxations at neighbouring places, 13 NEBs and 14 saddles", "ionising": "It can give electrons to the conduction band. In r²SCAN the lowest such way found has its top 0.08 eV over the start. That is only an upper bound, and has no rate, since the band lies well over its true edge at this k-point.", "hops": "None with a converged saddle and its electrons trapped all the way was found within about 3.5 eV, which doesn't show that there is none."}], "note_on_the_runs": "A run of rough relaxations has up to four, with the time of all and the steps of the longest.", "run_times": ["rough r²SCAN relaxations of a search, in our DFT code, 7 runs (167 atoms): 164 to 549 s each on 8 vCPUs (AMD EPYC).", "rough r²SCAN bands, with their saddles and descents, in our DFT code, 26 runs (167 atoms): 160 to 1,270 s each on 8 vCPUs (AMD EPYC, Intel Xeon).", "r²SCAN saddle search and single point, in our DFT code, 3 runs (167 atoms): 286 to 458 s each on 8 vCPUs (AMD EPYC, Intel Xeon).", "single points in HSE06, DD-PBE0, HISS, with the search for lower states, in our DFT code, 4 runs (167 atoms): 41 to 49 s each on one H200.", "HSE06 saddle search and single point, in our DFT code, 2 runs (167 atoms): 28 to 31 s each on one H200.", "r²SCAN relaxation and single point, in our DFT code, 2 runs (167 atoms): 214 to 279 s each on 8 vCPUs (AMD EPYC).", "HSE06 relaxation and single point, in our DFT code, 2 runs (167 atoms): 21 to 29 s each on one H200.", "the whole cell's rough r²SCAN force constants, by finite differences, in our DFT code, 3 runs (167 atoms): 159 to 193 s each on one H200."]}